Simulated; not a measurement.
{"material": "P6₃/mmc Li₃P(10-11) on I4/mmm Sr₄P₂O(110)", "family": "junctions of semiconductors and insulators", "design": {"substrate": "Sr4P2O", "film": "Li3P", "fit": 1}, "method": "One abrupt interface between two stoichiometric slabs in vacuum, at 0 K, with the film strained to the substrate. Indices are on the axes of each space group's standard setting. Each crystal was relaxed beforehand in r²SCAN+rVV10 in VASP. The learned potential PET-MAD ranked its faces and endings, and with D3 chose the arrangement, and but for magnetic metals and some other magnets set the film's thinning and inner displacements and each slab's far face, which DFT holds as they are. r²SCAN+rVV10 in our DFT code (PAW, 480 eV, dipole correction) relaxed up to 6 Å on each side of the interface, and the same atoms of each slab alone, for up to three pairs of endings. The values are those of the pair with the highest work of separation less the cost of its two cuts, which is the potential's less what the bare slabs gain in DFT. Band edges are those of the unstrained bulk crystals in HSE06, plus any spin–orbit shift from r²SCAN in VASP, lined up by the atoms' potentials in each slab's middle, and followed to the interface along any field there.", "check_against_measurements": {"summary": "The valence offsets were compared with published measurements on 103 pairs, whatever face was measured, and the conduction offsets on 40, many of them derived from measured gaps. They were 0.91 and 0.93 eV off (root mean square). Half of the valence offsets were within 0.38 eV, but 19 missed by over 1 eV, and the worst by 3.9 eV. Sorted afterwards, those with a face that is said to be made neutral by a partly filled plane, or with a warning of a field, did no better than predicting no change, and those with a gap of over 6 eV were about 1.2 eV off. The work and the dipole are unchecked. About a fifth of the library was added after this comparison: most of its magnets, ordered alloys and semimetals, every crystal of over 24 atoms, and those with Pr, Nd or a noble gas.", "properties": {"valence offset": {"bar": "missed, with a mean error in a change of 0.92 eV, against a bar of 0.35 and 1.76 for predicting no change", "least_change_taken_as_resolved": "0.95 eV"}, "conduction offset": {"bar": "missed, with a mean error in a change of 0.70 eV, against a bar of 0.35 and 1.42 for predicting no change", "least_change_taken_as_resolved": "0.95 eV"}}}, "known_limit": "Our DFT code often warns that a k-mesh, which is shifted off Γ, lacks the crystal's symmetry. For 107 bulk crystals with that warning, the HSE06 gaps were within 0.1 eV of VASP's. Its effect on the slabs is untested.", "warnings": ["Nothing tests how far the two crystals would react in time, or whether this interface could be grown. Other faces, endings or oxygen contents can give very different values."], "caution": "Some of these results are doubtful; see the notes after them.", "substrate": {"formula": "Sr4P2O", "space_group": "I4/mmm", "lattice_lengths_A": [4.796, 4.796, 15.947], "face": "(110)", "cells_in_the_ending": 1, "outer_planes_before_relaxing": "Sr, Sr₂P₂O at 1.7 Å (the cut goes through a plane of Sr₂, and leaves it partly filled, with Sr)", "on_the_relaxed_bare_face": "each element's outermost atom lies at a depth of 0.0 Å for Sr, 1.3 Å for O and 1.6 Å for P", "hse06_gap_eV": 1.91, "r2scan_rvv10_gap_without_spin_orbit_coupling_eV": 1.52, "spin_orbit_coupling_included": true, "bare_ionisation_energy_eV": 2.52, "bare_electron_affinity_eV": 0.61}, "film": {"formula": "Li3P", "space_group": "P6_3/mmc", "lattice_lengths_A": [4.221, 4.221, 7.534], "face": "(10-11)", "cells_in_the_ending": 1, "outer_planes_before_relaxing": "Li, Li₂ at 1.1 Å, P at 1.6 Å, P at 2.2 Å", "on_the_relaxed_bare_face": "each element's outermost atom lies at a depth of 0.0 Å for Li and 1.0 Å for P", "note": "The lattice lengths are the unstrained crystal's, and the bare levels the strained film's.", "hse06_gap_eV": 1.28, "r2scan_rvv10_gap_without_spin_orbit_coupling_eV": 1.05, "spin_orbit_coupling_included": false, "bare_ionisation_energy_eV": 3.31, "bare_electron_affinity_eV": 2.03}, "fit": "3 cells of Li₃P(10-11) on 2 of Sr₄P₂O(110), with [2-1-1-3] along [1-1-1], in 108.2 Å² and 266 atoms; the film is strained by +2.2% and −0.2% in the plane and −0.2% along its normal", "values": {"valence_offset_eV": 0.07, "conduction_offset_eV": -0.55, "work_of_separation_J_per_m2": 1.26, "shortest_distance_across_A": 2.02, "interface_dipole_eV": 0.86, "alignment": "between types I and II, as the two valence edges are nearly level"}, "standard_errors": {"work_of_separation_J_per_m2": 0.05, "valence_offset_eV": 0.05, "conduction_offset_eV": 0.05, "interface_dipole_eV": 0.12, "shortest_distance_across_A": 0.02}, "definitions": {"valence_offset_eV": "The film's valence edge less the substrate's.", "conduction_offset_eV": "The film's conduction edge less the substrate's.", "work_of_separation_J_per_m2": "The energy to part the interface into two relaxed slabs, with the film still strained.", "shortest_distance_across_A": "The shortest distance between an atom of the substrate and one of the film.", "interface_dipole_eV": "How far joining raises the film's levels against the substrate's, from where a common vacuum level puts them.", "standard_errors": "Rough allowances for tied endings, a field in a slab, charge in r²SCAN's bands or a semimetal's gap on the k-mesh. They aren't statistical, and leave out the method's own error."}, "search": ["the learned potential PET-MAD, with D3's dispersion, relaxed 48 placings of 3 pairs of endings, and has a work of separation of 1.36 J/m² for this one", "Sr₄P₂O ends, before relaxing and in one cell of its face, in Sr, Sr₂P₂O at 1.7 Å (the cut goes through a plane of Sr₂, and leaves it partly filled, with Sr)", "Li₃P ends, before relaxing and in one cell of its face, in Li, Li₂ at 1.1 Å, P at 1.6 Å, P at 2.2 Å"], "other_endings": ["in the same DFT with Li₃P ending in Li, Li₂ at 0.5 Å, P at 1.1 Å, P at 1.6 Å, which ranks 0.01 J/m² behind: valence offset +0.17 eV, conduction offset −0.45 eV, dipole +1.10 eV and work of separation 1.17 J/m², with a bare ionisation energy of 3.44 eV for Li₃P and Li–O nearest across (its joined cell's furthest atom, of Li, moved 2.53 Å; less sure, for a rearranged joined cell)", "in the same DFT with Li₃P ending in Li, P at 1.1 Å, Li at 1.6 Å, Li at 2.2 Å (the cut goes through a plane of Li₂, and leaves it partly filled, with Li), which ranks 0.51 J/m² behind: valence offset +0.01 eV, conduction offset −0.61 eV, dipole +1.48 eV and work of separation 0.82 J/m², with a bare ionisation energy of 3.98 eV for Li₃P and Li–O nearest across (its joined cell's furthest atom, of Li, moved 1.52 Å; less sure, for a rearranged joined cell and the start of a reaction or of mixing)", "another pair of endings ties with the first, in this ranking or in the potential's alone, so its values could have come first"], "bonding": "shortest distance across 2.02 Å (Li–O, the film's atom first); contacts within 1.17 times their covalent radii and 0.7 Å of both atoms' shortest: Li–O 1.8 per nm² at 2.02–2.12 Å, Li–P 3.7 per nm² at 2.40–2.56 Å, P–Sr 6.5 per nm² at 2.90–3.53 Å, Li–Sr 9.2 per nm² at 3.11–3.51 Å", "structure": {"cell_A": [[3.391, 7.974, 0.0], [-10.174, 7.974, 0.0], [0.0, 0.0, 60.48]], "symbols": "Sr Sr Sr P P O Sr Sr Sr Sr P P O Sr Sr Sr Sr P P O Sr Sr Sr Sr P P O Sr Sr Sr Sr P P O Sr Sr Sr Sr P P O Sr Sr Sr Sr P P O Sr Sr Sr Sr P P O Sr Sr Sr Sr P P O Sr Sr Sr Sr P P O Sr Sr Sr Sr P P O Sr Sr Sr Sr P P O Sr Sr Sr Sr P P O Sr Sr Sr Sr P P O Sr Li Li Li P P Li Li Li Li Li Li P P Li Li Li Li Li Li P P Li Li Li Li Li Li P P Li Li Li Li Li Li P P Li Li Li Li Li Li P P Li Li Li Li Li Li P P Li Li Li Li Li Li P P Li Li Li Li Li Li P P Li Li Li Li Li Li P P Li Li Li Li Li Li P P Li Li Li Li Li Li P P Li Li Li Li Li Li P P Li Li Li Li Li Li P P Li Li Li Li Li Li P P Li Li Li Li Li Li P P Li Li Li Li Li Li P P Li Li Li Li Li Li P P Li Li Li Li Li Li P P Li Li Li Li Li Li P P Li Li Li Li Li Li P P Li Li Li", "substrate_atoms": 98, "positions_from_the_learned_potential_A": [[-5.52, 7.96, 7.27], [0.07, 2.72, 8.9], [-6.7, 13.22, 8.9], [0.17, 5.71, 8.88], [-6.61, 10.22, 8.87], [3.23, 7.96, 8.57], [-8.31, 7.97, 10.05], [-4.92, 7.97, 10.53], [-6.83, 10.73, 12.07], [-0.04, 5.22, 12.07], [-6.71, 13.77, 12.07], [0.07, 2.17, 12.07], [-6.8, 7.97, 12.02], [-5.09, 7.97, 13.72], [-8.48, 7.97, 13.72], [-0.0, 2.79, 15.41], [-6.78, 13.16, 15.41], [-0.0, 5.82, 15.41], [-6.78, 10.13, 15.41], [0.0, 0.0, 15.41], [-8.48, 7.97, 17.11], [-5.09, 7.97, 17.11], [-6.78, 10.76, 18.8], [-0.0, 5.18, 18.8], [-6.78, 13.79, 18.8], [0.0, 2.15, 18.8], [-6.78, 7.97, 18.8], [-5.09, 7.97, 20.5], [-8.48, 7.97, 20.5], [-0.0, 2.79, 22.19], [-6.78, 13.16, 22.19], [-0.0, 5.82, 22.19], [-6.78, 10.13, 22.19], [0.0, 0.0, 22.19], [-8.48, 7.97, 23.89], [-5.09, 7.97, 23.89], [-6.84, 10.74, 25.56], [-0.08, 5.22, 25.57], [-6.77, 13.78, 25.53], [0.02, 2.17, 25.49], [-6.76, 7.92, 25.58], [-4.94, 7.91, 27.17], [-8.32, 7.87, 27.45], [0.04, 2.65, 28.68], [-6.99, 13.28, 28.79], [-0.04, 5.72, 28.73], [-6.81, 10.21, 28.67], [-10.14, 8.0, 29.02], [-5.29, 8.1, 30.53], [1.26, 7.96, 7.27], [-3.32, 10.7, 8.9], [-3.31, 5.25, 8.9], [-6.61, 5.71, 8.88], [0.17, 10.22, 8.87], [-3.55, 7.96, 8.57], [-1.53, 7.97, 10.05], [1.86, 7.97, 10.53], [-3.44, 2.75, 12.07], [-3.43, 13.19, 12.07], [-3.32, 5.8, 12.07], [-3.32, 10.15, 12.07], [-0.02, 7.97, 12.02], [1.7, 7.97, 13.72], [-1.7, 7.97, 13.72], [-3.39, 10.76, 15.41], [-3.39, 5.18, 15.41], [-6.78, 5.82, 15.41], [0.0, 10.13, 15.41], [-3.39, 7.97, 15.41], [-1.7, 7.97, 17.11], [1.7, 7.97, 17.11], [-3.39, 2.79, 18.8], [-3.39, 13.16, 18.8], [-3.39, 5.82, 18.8], [-3.39, 10.13, 18.8], [-0.0, 7.97, 18.8], [1.7, 7.97, 20.5], [-1.7, 7.97, 20.5], [-3.39, 10.76, 22.19], [-3.39, 5.18, 22.19], [-6.78, 5.82, 22.19], [0.0, 10.13, 22.19], [-3.39, 7.97, 22.19], [-1.7, 7.97, 23.89], [1.7, 7.97, 23.89], [-3.39, 2.79, 25.55], [-3.38, 13.16, 25.53], [-3.36, 5.81, 25.48], [-3.38, 10.13, 25.55], [0.0, 7.99, 25.59], [1.81, 8.0, 27.16], [-1.57, 8.08, 27.46], [-3.72, 10.83, 28.78], [-3.42, 5.2, 28.78], [-6.61, 5.73, 28.69], [0.21, 10.24, 28.73], [-3.36, 7.8, 29.07], [1.45, 7.98, 30.52], [-0.52, 1.75, 53.21], [-5.47, 13.02, 52.61], [1.47, 4.42, 52.65], [-9.56, 7.68, 52.17], [-6.82, 11.3, 51.56], [-0.9, 1.28, 50.8], [-7.49, 13.94, 50.9], [-8.24, 9.43, 50.79], [1.26, 4.11, 49.94], [-9.51, 7.74, 49.29], [-6.21, 12.07, 49.33], [-0.08, 2.34, 48.8], [-7.54, 13.86, 48.28], [-8.22, 9.44, 47.73], [-4.83, 13.86, 47.74], [1.26, 4.11, 47.19], [-6.19, 12.07, 46.65], [-0.1, 2.31, 46.1], [-6.88, 14.71, 46.11], [-7.57, 10.28, 45.54], [-4.87, 13.8, 45.02], [1.23, 4.06, 44.45], [-8.95, 8.48, 44.46], [-6.24, 12.02, 43.91], [-6.92, 14.66, 43.36], [-7.6, 10.22, 42.82], [-0.83, 1.36, 42.82], [1.88, 4.9, 42.25], [-8.98, 8.42, 41.74], [-6.28, 11.97, 41.17], [0.5, 3.11, 41.17], [-6.97, 14.61, 40.63], [-0.86, 1.31, 40.08], [1.84, 4.84, 39.53], [-8.34, 9.27, 39.54], [-5.63, 12.81, 38.97], [0.46, 3.04, 38.46], [-7.0, 14.56, 37.89], [-7.01, 11.02, 37.89], [-0.91, 1.26, 37.35], [-8.37, 9.22, 36.8], [-5.67, 12.75, 36.25], [1.11, 3.89, 36.26], [-6.4, 15.45, 35.7], [-7.04, 10.94, 35.18], [-0.53, 1.63, 34.82], [-7.74, 13.59, 34.68], [-8.34, 9.18, 33.82], [1.27, 3.78, 33.44], [-6.39, 15.31, 33.1], [-6.09, 12.05, 33.26], [-0.22, 2.16, 32.22], [-7.6, 13.44, 31.96], [-8.94, 8.39, 30.68], [-5.05, 13.47, 31.42], [-6.77, 11.03, 31.04], [-3.91, 4.41, 53.21], [1.31, 7.7, 52.61], [-1.92, 7.08, 52.65], [-2.78, 2.37, 52.17], [-0.04, 5.99, 51.56], [-4.29, 3.94, 50.8], [-0.71, 8.62, 50.9], [-1.46, 4.11, 50.79], [-2.13, 6.77, 49.94], [-2.73, 2.43, 49.29], [0.58, 6.75, 49.33], [-3.47, 5.0, 48.8], [-0.76, 8.55, 48.28], [-1.43, 4.12, 47.73], [1.95, 8.55, 47.74], [-2.13, 6.76, 47.19], [0.59, 6.75, 46.65], [-3.49, 4.97, 46.1], [-0.1, 9.39, 46.11], [-0.79, 4.97, 45.54], [1.92, 8.48, 45.02], [-2.16, 6.71, 44.45], [-2.17, 3.17, 44.46], [0.54, 6.7, 43.91], [-0.14, 9.35, 43.36], [-0.82, 4.9, 42.82], [-4.22, 4.02, 42.82], [-1.51, 7.56, 42.25], [-2.2, 3.1, 41.74], [0.51, 6.65, 41.17], [-2.89, 5.76, 41.17], [-0.19, 9.3, 40.63], [-4.25, 3.97, 40.08], [-1.55, 7.5, 39.53], [-1.55, 3.95, 39.54], [1.15, 7.5, 38.97], [-2.93, 5.7, 38.46], [-0.22, 9.25, 37.89], [-0.23, 5.7, 37.89], [-4.31, 3.92, 37.35], [-1.59, 3.9, 36.8], [1.12, 7.44, 36.25], [-2.28, 6.55, 36.26], [0.45, 10.17, 35.62], [-0.29, 5.59, 35.19], [-4.0, 4.49, 34.85], [-1.02, 8.23, 34.76], [-1.6, 3.9, 33.74], [-2.3, 6.55, 33.39], [-0.91, 10.61, 33.43], [0.46, 6.48, 33.1], [-3.8, 4.84, 32.25], [-0.9, 8.38, 32.3], [-2.24, 3.23, 31.15], [1.08, 9.26, 33.34], [0.46, 4.66, 31.0], [-7.3, 7.07, 53.21], [-2.08, 10.36, 52.61], [-5.31, 9.74, 52.65], [-6.17, 5.02, 52.17], [-3.43, 8.64, 51.56], [-7.69, 6.6, 50.8], [-4.1, 11.28, 50.9], [-4.85, 6.77, 50.79], [-5.52, 9.43, 49.94], [-6.12, 5.08, 49.29], [-2.82, 9.41, 49.33], [-6.87, 7.66, 48.8], [-4.15, 11.21, 48.28], [-4.82, 6.78, 47.73], [-1.44, 11.2, 47.74], [-5.52, 9.42, 47.19], [-2.8, 9.41, 46.65], [-6.88, 7.63, 46.1], [-3.49, 12.05, 46.11], [-4.18, 7.62, 45.54], [-1.47, 11.14, 45.02], [-5.55, 9.37, 44.45], [-5.56, 5.83, 44.46], [-2.85, 9.36, 43.91], [-3.53, 12.0, 43.36], [-4.21, 7.56, 42.82], [-7.61, 6.67, 42.82], [-4.9, 10.22, 42.25], [-5.59, 5.76, 41.74], [-2.89, 9.31, 41.17], [-6.28, 8.42, 41.17], [-3.58, 11.96, 40.63], [-7.64, 6.63, 40.08], [-4.94, 10.16, 39.53], [-4.95, 6.61, 39.54], [-2.24, 10.16, 38.97], [-6.32, 8.36, 38.46], [-3.61, 11.91, 37.89], [-3.62, 8.36, 37.89], [-7.7, 6.58, 37.35], [-4.98, 6.56, 36.8], [-2.27, 10.1, 36.25], [-5.67, 9.21, 36.26], [-2.94, 12.73, 35.72], [-3.69, 8.27, 35.18], [-7.71, 6.6, 34.74], [-4.27, 10.86, 34.7], [-5.08, 6.65, 33.81], [-5.78, 9.24, 33.56], [-3.0, 12.63, 33.27], [-3.06, 9.13, 32.97], [-7.22, 7.31, 32.54], [-4.29, 10.94, 31.9], [-6.01, 5.09, 31.02], [-1.26, 10.38, 30.91], [-1.98, 7.37, 30.41]], "relaxed_positions_A": [[-5.52, 7.96, 7.27], [0.07, 2.72, 8.9], [-6.7, 13.22, 8.9], [0.17, 5.71, 8.88], [-6.61, 10.22, 8.87], [3.23, 7.96, 8.57], [-8.31, 7.97, 10.05], [-4.92, 7.97, 10.53], [-6.83, 10.73, 12.07], [-0.04, 5.22, 12.07], [-6.71, 13.77, 12.07], [0.07, 2.17, 12.07], [-6.8, 7.97, 12.02], [-5.09, 7.97, 13.72], [-8.48, 7.97, 13.72], [0.0, 2.79, 15.41], [-6.78, 13.16, 15.41], [0.0, 5.82, 15.41], [-6.78, 10.13, 15.41], [0.0, 0.0, 15.41], [-8.48, 7.97, 17.11], [-5.09, 7.97, 17.11], [-6.78, 10.76, 18.8], [0.0, 5.18, 18.8], [-6.78, 13.79, 18.8], [0.0, 2.15, 18.8], [-6.78, 7.97, 18.8], [-5.09, 7.97, 20.5], [-8.48, 7.97, 20.5], [0.0, 2.79, 22.19], [-6.78, 13.16, 22.19], [0.0, 5.82, 22.19], [-6.78, 10.13, 22.19], [0.0, 0.0, 22.19], [-8.48, 7.97, 23.89], [-5.09, 7.97, 23.89], [-6.85, 10.73, 25.55], [-0.07, 5.23, 25.53], [-6.77, 13.78, 25.57], [0.03, 2.15, 25.5], [-6.77, 7.9, 25.6], [-4.96, 7.91, 27.19], [-8.33, 7.83, 27.48], [0.04, 2.67, 28.62], [-7.05, 13.25, 28.78], [-0.04, 5.73, 28.78], [-6.81, 10.16, 28.76], [-10.14, 8.04, 29.05], [-5.25, 7.93, 30.59], [1.26, 7.96, 7.27], [-3.32, 10.7, 8.9], [-3.31, 5.25, 8.9], [-6.61, 5.71, 8.88], [0.17, 10.22, 8.87], [-3.55, 7.96, 8.57], [-1.53, 7.97, 10.05], [1.86, 7.97, 10.53], [-3.44, 2.75, 12.07], [-3.43, 13.19, 12.07], [-3.32, 5.8, 12.07], [-3.32, 10.15, 12.07], [-0.02, 7.97, 12.02], [1.7, 7.97, 13.72], [-1.7, 7.97, 13.72], [-3.39, 10.76, 15.41], [-3.39, 5.18, 15.41], [-6.78, 5.82, 15.41], [0.0, 10.13, 15.41], [-3.39, 7.97, 15.41], [-1.7, 7.97, 17.11], [1.7, 7.97, 17.11], [-3.39, 2.79, 18.8], [-3.39, 13.16, 18.8], [-3.39, 5.82, 18.8], [-3.39, 10.13, 18.8], [0.0, 7.97, 18.8], [1.7, 7.97, 20.5], [-1.7, 7.97, 20.5], [-3.39, 10.76, 22.19], [-3.39, 5.18, 22.19], [-6.78, 5.82, 22.19], [0.0, 10.13, 22.19], [-3.39, 7.97, 22.19], [-1.7, 7.97, 23.89], [1.7, 7.97, 23.89], [-3.39, 2.76, 25.48], [-3.4, 13.16, 25.49], [-3.37, 5.81, 25.48], [-3.39, 10.11, 25.58], [0.0, 7.99, 25.6], [1.81, 7.99, 27.18], [-1.56, 8.09, 27.48], [-3.81, 10.82, 28.72], [-3.41, 5.19, 28.58], [-6.63, 5.72, 28.79], [0.26, 10.23, 28.71], [-3.33, 7.73, 29.09], [1.52, 8.01, 30.6], [-0.47, 1.82, 53.3], [-5.42, 13.09, 52.7], [1.53, 4.49, 52.74], [-9.5, 7.75, 52.27], [-6.77, 11.37, 51.65], [-0.85, 1.35, 50.89], [-7.43, 14.01, 51.0], [-8.19, 9.5, 50.88], [1.32, 4.18, 50.03], [-9.46, 7.81, 49.38], [-6.15, 12.14, 49.42], [-0.03, 2.41, 48.89], [-7.49, 13.93, 48.38], [-8.16, 9.5, 47.83], [-4.78, 13.93, 47.83], [1.32, 4.17, 47.29], [-6.14, 12.13, 46.74], [-0.04, 2.38, 46.19], [-6.83, 14.78, 46.2], [-7.51, 10.35, 45.63], [-4.81, 13.87, 45.11], [1.29, 4.12, 44.55], [-8.89, 8.55, 44.55], [-6.19, 12.09, 44.0], [-6.86, 14.73, 43.46], [-7.55, 10.29, 42.91], [-0.77, 1.43, 42.92], [1.93, 4.97, 42.35], [-8.93, 8.49, 41.83], [-6.22, 12.04, 41.26], [0.55, 3.17, 41.27], [-6.92, 14.68, 40.72], [-0.81, 1.38, 40.18], [1.9, 4.91, 39.63], [-8.28, 9.34, 39.64], [-5.57, 12.88, 39.07], [0.52, 3.11, 38.55], [-6.95, 14.63, 37.98], [-6.96, 11.08, 37.99], [-0.86, 1.33, 37.44], [-8.32, 9.29, 36.89], [-5.61, 12.82, 36.35], [1.17, 3.96, 36.35], [-6.36, 15.5, 35.81], [-6.98, 11.01, 35.25], [-0.71, 1.47, 34.75], [-7.7, 13.62, 34.77], [-8.38, 9.24, 33.94], [1.36, 3.8, 33.45], [-6.32, 15.3, 33.13], [-5.96, 12.17, 33.31], [-0.27, 2.23, 32.29], [-7.53, 13.45, 31.99], [-8.86, 8.56, 30.67], [-4.87, 13.62, 31.24], [-6.65, 11.03, 31.1], [-3.86, 4.48, 53.3], [1.36, 7.77, 52.7], [-1.87, 7.15, 52.74], [-2.72, 2.43, 52.27], [0.01, 6.05, 51.65], [-4.24, 4.01, 50.89], [-0.65, 8.69, 51.0], [-1.4, 4.18, 50.88], [-2.07, 6.84, 50.03], [-2.68, 2.49, 49.38], [0.63, 6.82, 49.42], [-3.42, 5.07, 48.89], [-0.7, 8.62, 48.38], [-1.38, 4.19, 47.83], [2.01, 8.61, 47.83], [-2.07, 6.83, 47.29], [0.64, 6.82, 46.74], [-3.43, 5.04, 46.19], [-0.05, 9.46, 46.2], [-0.73, 5.03, 45.63], [1.97, 8.55, 45.11], [-2.1, 6.78, 44.55], [-2.11, 3.24, 44.55], [0.59, 6.77, 44.0], [-0.08, 9.41, 43.46], [-0.77, 4.97, 42.91], [-4.16, 4.08, 42.92], [-1.46, 7.63, 42.35], [-2.15, 3.17, 41.83], [0.56, 6.72, 41.26], [-2.84, 5.83, 41.27], [-0.13, 9.37, 40.72], [-4.2, 4.04, 40.18], [-1.49, 7.57, 39.63], [-1.5, 4.02, 39.64], [1.21, 7.57, 39.07], [-2.87, 5.77, 38.55], [-0.17, 9.32, 37.98], [-0.17, 5.77, 37.99], [-4.25, 3.99, 37.44], [-1.53, 3.97, 36.89], [1.17, 7.51, 36.35], [-2.23, 6.62, 36.35], [0.49, 10.2, 35.77], [-0.22, 5.68, 35.28], [-4.03, 4.27, 34.8], [-0.98, 8.37, 34.79], [-1.45, 3.99, 33.83], [-2.19, 6.53, 33.5], [-1.67, 10.83, 32.86], [0.58, 6.61, 33.2], [-3.75, 4.95, 32.34], [-0.93, 8.36, 32.32], [-2.25, 3.38, 31.08], [0.73, 9.81, 33.27], [0.5, 4.68, 31.05], [-7.25, 7.14, 53.3], [-2.03, 10.43, 52.7], [-5.26, 9.81, 52.74], [-6.11, 5.09, 52.27], [-3.38, 8.71, 51.65], [-7.63, 6.67, 50.89], [-4.04, 11.35, 51.0], [-4.79, 6.84, 50.88], [-5.47, 9.5, 50.03], [-6.07, 5.15, 49.38], [-2.76, 9.48, 49.42], [-6.81, 7.72, 48.89], [-4.1, 11.27, 48.38], [-4.77, 6.85, 47.83], [-1.39, 11.27, 47.83], [-5.46, 9.49, 47.29], [-2.75, 9.48, 46.74], [-6.82, 7.69, 46.19], [-3.44, 12.12, 46.2], [-4.12, 7.69, 45.63], [-1.42, 11.21, 45.11], [-5.5, 9.44, 44.55], [-5.5, 5.89, 44.55], [-2.8, 9.43, 44.0], [-3.47, 12.07, 43.46], [-4.16, 7.63, 42.91], [-7.56, 6.74, 42.92], [-4.85, 10.29, 42.35], [-5.54, 5.83, 41.83], [-2.83, 9.38, 41.26], [-6.23, 8.49, 41.27], [-3.53, 12.02, 40.72], [-7.59, 6.69, 40.18], [-4.89, 10.23, 39.63], [-4.89, 6.68, 39.64], [-2.18, 10.22, 39.07], [-6.26, 8.42, 38.55], [-3.56, 11.97, 37.98], [-3.56, 8.43, 37.99], [-7.64, 6.64, 37.44], [-4.93, 6.63, 36.89], [-2.22, 10.16, 36.35], [-5.62, 9.27, 36.35], [-2.9, 12.81, 35.8], [-3.63, 8.35, 35.3], [-7.65, 6.75, 34.88], [-4.16, 10.89, 34.74], [-4.99, 6.7, 33.97], [-5.79, 9.32, 33.63], [-3.14, 12.96, 33.3], [-3.14, 8.93, 33.01], [-7.21, 7.43, 32.67], [-4.13, 10.97, 32.0], [-5.81, 4.73, 30.94], [-1.22, 9.89, 30.56], [-1.97, 7.13, 30.44]], "largest_force_eV_per_A": 0.028}, "notes_on_the_results": {"warnings": ["Sr₄P₂O's bare levels, and so the dipole, are those of its partly filled plane, and may be far from a real surface's. So may the line-up, where the crystals hardly bond.", "The joined cell has rearranged, moving an atom of Li in Li₃P by 2.6 Å, and another search could end elsewhere."]}, "run_times": ["structure search with the learned potential PET-MAD and D3 (266 atoms): 1,018 s on 16 vCPUs (AMD EPYC).", "r²SCAN+rVV10 potentials and edges of a bulk crystal in our DFT code, 2 runs (7 to 8 atoms): 4 to 6 s each on 16 vCPUs (AMD EPYC).", "HSE06 band edges of a bulk crystal in our DFT code, 2 runs (7 to 8 atoms): 5 to 9 s each on 16 vCPUs (AMD EPYC).", "r²SCAN+rVV10 relaxation of a slab in our DFT code, 7 runs (98 to 266 atoms): 55 to 1,212 s each on 16 vCPUs (Intel Xeon).", "r²SCAN+rVV10 single point of a slab in our DFT code, 7 runs (98 to 266 atoms): 54 to 490 s each on 16 vCPUs (Intel Xeon)."]}